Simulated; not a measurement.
{"property": "how strain changes a point defect's energies", "host": "α-quartz", "formula": "SiO2", "defect": "As on a site of O", "symbol": "As_O", "method": "Plane-wave PAW DFT, in a supercell of 144 sites with one k-point away from Γ, Gaussian smearing of 0.01 eV and no symmetry, at 0 K and without vibrations, dispersion or spin–orbit coupling. Each charge starts from its own lowest site, structure and spin, which a search of many sites, rebonded shapes and random moves had found in r²SCAN and HSE06, without strain. HSE06 relaxed the atoms to 0.005 eV/Å without strain, and to 0.01 at each strain of the series. DD-r²SCAN and r²SCAN each moved the atoms again, without strain. Each method has its own lattice and elastic constants, and its cutoff's middle is 510 eV in HSE06, 570 eV in DD-r²SCAN and 570 eV in r²SCAN. DD-r²SCAN is a dielectric-dependent global hybrid on r²SCAN, whose 41.7% of exact exchange is the inverse of r²SCAN's optical permittivity. G₀W₀ gives only the slope of the host's gap, on r²SCAN's orbitals and lattice and among 4×4×2 k-points, and warned that its gap or screening isn't converged. Each relaxed cell was searched for lower electronic states, with an open shell's net spin held. A strained one starts from the unstrained structure and magnetic order, so another form may come lower under strain. Dipoles come from the stress less the perfect supercell's, averaged over the defect's own symmetry. Charged formation energies have Kumagai and Oba's correction, with r²SCAN's static permittivity and its slope in the strain. Their dipoles take the band edge's own slope, in place of the program's estimated offset.", "known_error": "Against measurements, and as a share of their mean size, HSE06 missed the volumes of 12 dopants in Si, Ge, GaAs and diamond by 20% on average, the pressure shifts of 16 levels in Si, Ge, GaAs and InP by 19%, and the traceless dipoles of 6 defects in Si and diamond by 26%, with every clear sign right. Most of those levels' shifts are largely the band's own. No other host was checked, and so no oxide or nitride.", "definitions": "Strain and stress are positive in tension. The conventional cell's a lies along x and its b in the plane of x and y, and tensors are listed as xx, yy, zz, yz, xz and xy. The elastic dipole is minus the formation energy's slope in the strain, with the atoms' chemical potentials fixed. The relaxation volume is that energy's slope in the pressure, where 1 Å³ is 6.24 meV/GPa. It's the crystal's change of volume at a fixed number of sites. An atom's listed neighbours are only its nearest, and may leave out bonds that are over about a tenth longer. A charged defect's values depend on where its electrons go, and have the Fermi level tied to the valence band's top unless they name the conduction band. Where a strain splits either edge, dipoles and slopes take its mean, while the series takes the highest valence state and the lowest conduction one. Under biaxial strain the crystal is a film on the named plane with a free face, and under uniaxial stress a bar along the named direction with free sides, both by linear elasticity. Slopes are for the printed orientation under each equivalent plane or direction. The series takes at each sign the one that lowers the energy most, as if the defect could turn. Each charge is oriented and turned by itself, so the difference of two charges' printed slopes needn't be a level's. The values hold only for the printed form and its copies under the host's symmetry. Any form on an unlike site or along an unlike bond wasn't strained, though it can lie close in energy and have slopes of the other sign.", "notes": ["In this host relaxation volumes, and the slopes that follow from them, can depend on the supercell's size. In r²SCAN a larger supercell changed 5 of 14 tested states' relaxation volumes in this host by 12 to 26%.", "A charged state's volume from the pressure series' energies is rough in this host. A level that involves a strongly relaxed state can depend on the cell. ", "At the charge +1: Another spin lay close in the search, so the spin is uncertain.", "By the search it can also take the charge +2 and +3, at which it wasn't strained.", "All the methods share a supercell and k-point that needn't have the host's symmetry. Where an unpaired electron has nearly equal orbitals to choose from, that can pick one or turn the dipole.", "In HSE06 an atom of the charge +1 moved 0.6 Å from the structure that the search had found."], "host_crystal": {"space_group": "P3_221", "a_b_c_Å": {"HSE06": [4.982, 4.982, 5.467], "DD-r²SCAN": [4.904, 4.904, 5.392], "r²SCAN": [4.919, 4.919, 5.416]}, "volume_per_atom_Å3": {"HSE06": 13.06, "DD-r²SCAN": 12.48, "r²SCAN": 12.61}, "bulk_modulus_GPa": {"HSE06": 32, "DD-r²SCAN": 36, "r²SCAN": 38}, "elastic_constants_in_HSE06_GPa": {"C11": 87, "C12": -3, "C13": 7, "C14": 20, "C24": -20, "C33": 94, "C44": 55, "C56": 20, "C66": 45}, "band_gap_eV": {"HSE06": 7.7, "DD-r²SCAN": 10.63, "r²SCAN": 6.61}, "gap_under_pressure_meV_per_GPa": {"HSE06": 105.0, "DD-r²SCAN": 129.0, "r²SCAN": 93.1, "G₀W₀": 77.2}, "dipole_to_add_per_unit_charge_for_the_conduction_band_in_HSE06_eV": [3.5, 3.5, 3.0, 0.0, 0.0, 0.0]}, "states": [{"charge": 1, "net_spin_μB": 0, "structure_in_HSE06": {"point_group_within_0.1_Å": "1", "in_words": "One As lies between the sites, with 1 O at 2.19 Å and 2 Si at 2.32 to 2.38 Å. A site of O, which in the perfect crystal has 2 neighbours at a mean 1.61 Å, is empty, with 2 Si at 1.81 to 1.93 Å from its middle. The host's other largest moves are O by 0.68 Å, O by 0.62 Å, O by 0.55 Å and O by 0.54 Å.", "nearest_atoms_Å": ["As 0.12 0.48 -0.20", "Si 1.12 -0.92 1.44", "Si -1.88 -0.64 -0.58", "O -0.28 2.57 0.33", "O 1.44 -0.06 2.73", "O -2.69 0.50 -1.35", "O -4.16 0.49 -3.45"]}, "Bader_charges_and_volumes_in_HSE06": "As -0.44 e and 27.4 Å³; the perfect host's O -1.68 e and 18.2 Å³; the perfect host's Si +3.35 e and 2.7 Å³", "elastic_dipole_eV": {"HSE06": [8.9, -3.9, 4.7, -0.7, 2.2, 1.6], "DD-r²SCAN": [10.7, -2.8, 6.3, -0.7, 2.4, 2.1], "r²SCAN": [10.7, -1.7, 6.5, -1.1, 2.2, 1.8]}, "relaxation_volume_Å3": {"HSE06": 15.9, "DD-r²SCAN": 20.6, "r²SCAN": 21.2}, "relaxation_volume_with_the_Fermi_level_at_the_conduction_band_Å3": {"HSE06": 32.7, "DD-r²SCAN": 41.3, "r²SCAN": 36.1}, "slopes_of_the_formation_energy": {"meV_per_%_of_biaxial_strain": {"(0 0 1)": {"HSE06": -43, "DD-r²SCAN": -69, "r²SCAN": -75}}, "meV_per_%_of_strain_under_uniaxial_stress": {"[1 0 0]": {"HSE06": -90, "DD-r²SCAN": -110, "r²SCAN": -107}, "[1 1 0]": {"HSE06": 7, "DD-r²SCAN": -1, "r²SCAN": -5}, "[0 1 0]": {"HSE06": 21, "DD-r²SCAN": 23, "r²SCAN": 19}}}}, {"charge": 0, "net_spin_μB": 1, "structure_in_HSE06": {"point_group_within_0.04_Å": "1", "in_words": "One As lies between the sites, with 2 Si at 2.26 to 2.27 Å. A site of O, which in the perfect crystal has 2 neighbours at a mean 1.61 Å, is empty, with 2 Si at 1.84 to 1.97 Å from its middle. The host's other largest moves are O by 0.72 Å, O by 0.55 Å, O by 0.45 Å and Si by 0.36 Å. The largest moments, in μB, are 0.72 on As.", "nearest_atoms_Å": ["As 0.07 0.36 -0.13", "Si 1.19 -0.95 1.34", "Si -1.81 -0.74 -0.72", "O 1.38 0.04 2.61", "O -2.63 0.45 -1.44", "O -4.12 0.59 -3.51"]}, "Bader_charges_and_volumes_in_HSE06": "As -1.03 e and 32.8 Å³", "elastic_dipole_eV": {"HSE06": [10.7, 1.9, 5.6, 1.1, 3.3, 1.0], "DD-r²SCAN": [12.1, 3.3, 6.9, 0.9, 3.4, 1.4], "r²SCAN": [11.8, 3.6, 6.9, 0.4, 3.4, 1.3]}, "relaxation_volume_Å3": {"HSE06": 30.5, "DD-r²SCAN": 33.3, "r²SCAN": 31.4}, "slopes_of_the_formation_energy": {"meV_per_%_of_biaxial_strain": {"(0 0 1)": {"HSE06": -118, "DD-r²SCAN": -143, "r²SCAN": -138}}, "meV_per_%_of_strain_under_uniaxial_stress": {"[1 0 0]": {"HSE06": -98, "DD-r²SCAN": -108, "r²SCAN": -104}, "[1 1 0]": {"HSE06": -34, "DD-r²SCAN": -39, "r²SCAN": -37}, "[0 1 0]": {"HSE06": -37, "DD-r²SCAN": -36, "r²SCAN": -32}}}}, {"charge": -1, "net_spin_μB": 0, "structure_in_HSE06": {"point_group_within_0.1_Å": "1", "in_words": "One As lies between the sites, with 2 Si at 2.19 to 2.20 Å. A site of O, which in the perfect crystal has 2 neighbours at a mean 1.61 Å, is empty, with 2 Si at 1.81 to 1.83 Å from its middle. The host's other largest moves are O by 0.71 Å, O by 0.54 Å, O by 0.51 Å and O by 0.34 Å.", "nearest_atoms_Å": ["As 0.10 -0.39 0.14", "Si 1.15 0.88 -1.33", "Si -1.72 0.70 0.64", "O 2.67 1.17 -0.74", "O 1.40 -0.01 -2.71", "O -2.67 -0.43 1.35", "O -4.09 -0.58 3.49"]}, "Bader_charges_and_volumes_in_HSE06": "As -1.60 e and 35.5 Å³", "elastic_dipole_eV": {"HSE06": [11.8, 4.1, 6.2, 3.3, -3.3, -1.1], "DD-r²SCAN": [13.3, 5.6, 7.4, 2.9, -3.2, -1.5], "r²SCAN": [12.8, 5.8, 7.3, 2.4, -3.3, -1.4]}, "relaxation_volume_Å3": {"HSE06": 37.3, "DD-r²SCAN": 39.6, "r²SCAN": 36.7}, "relaxation_volume_with_the_Fermi_level_at_the_conduction_band_Å3": {"HSE06": 20.5, "DD-r²SCAN": 18.9, "r²SCAN": 21.8}, "slopes_of_the_formation_energy": {"meV_per_%_of_biaxial_strain": {"(0 0 1)": {"HSE06": -150, "DD-r²SCAN": -177, "r²SCAN": -169}}, "meV_per_%_of_strain_under_uniaxial_stress": {"[1 0 0]": {"HSE06": -100, "DD-r²SCAN": -108, "r²SCAN": -103}, "[1 1 0]": {"HSE06": -58, "DD-r²SCAN": -56, "r²SCAN": -50}, "[0 1 0]": {"HSE06": -57, "DD-r²SCAN": -63, "r²SCAN": -58}}}}], "levels": [{"transition": "(+1/0)", "above_the_valence_band_eV": {"HSE06": 2.51, "DD-r²SCAN": 4.04, "r²SCAN": 1.66}, "growth_of_its_distance_from_the_valence_band_meV_per_GPa": {"HSE06": 91, "DD-r²SCAN": 79, "r²SCAN": 64}, "growth_of_its_distance_from_the_conduction_band_meV_per_GPa": {"HSE06": 14, "DD-r²SCAN": 50, "r²SCAN": 29}}, {"transition": "(0/-1)", "above_the_valence_band_eV": {"HSE06": 5.12, "DD-r²SCAN": 6.97, "r²SCAN": 4.29}, "growth_of_its_distance_from_the_valence_band_meV_per_GPa": {"HSE06": 42, "DD-r²SCAN": 39, "r²SCAN": 33}, "growth_of_its_distance_from_the_conduction_band_meV_per_GPa": {"HSE06": 63, "DD-r²SCAN": 90, "r²SCAN": 60}}], "agreement_of_the_methods": "Each of the defect's volumes and slopes has 3 methods. Of the 20 that aren't close to zero, they agree on every sign, and their range is a median 17% of the largest size. They agree on the order of the charges' volumes.", "series_in_HSE06": {"hydrostatic_pressure": {"volume_change_%": [-1.5, 0.0, 1.5], "pressure_GPa": [0.52, 0.0, -0.45], "band_gap_eV": [7.754, 7.702, 7.649], "charge_+1": {"change_in_formation_energy_meV": [53, 0, -38], "the_same_at_the_conduction_band_meV": [105, 0, -92], "mean_distance_from_As_to_its_1_nearest_O_Å": [2.181, 2.194, 2.215]}, "charge_0": {"change_in_formation_energy_meV": [95, 0, -87], "mean_distance_from_As_to_its_2_nearest_Si_Å": [2.261, 2.267, 2.272]}, "charge_-1": {"change_in_formation_energy_meV": [114, 0, -112], "mean_distance_from_As_to_its_2_nearest_Si_Å": [2.191, 2.194, 2.198]}, "(+1/0)_above_the_valence_band_eV": [2.557, 2.515, 2.466], "(0/-1)_above_the_valence_band_eV": [5.133, 5.115, 5.09]}, "biaxial_strain_on_(0 0 1)": {"strain_%": [-2.0, -1.0, 0.0, 1.0, 2.0], "stress_GPa": [-1.82, -0.88, 0.0, 0.78, 1.53], "volume_change_per_unit_strain": 1.85, "band_gap_eV": [7.834, 7.768, 7.702, 7.633, 7.55], "rise_of_the_valence_top_beyond_its_mean_slope_meV": [-1, -1, 0, 4, 21], "charge_+1": {"change_in_formation_energy_meV": [113, 51, 0, -32, -23], "the_same_at_the_conduction_band_meV": [244, 116, 0, -101, -175], "mean_distance_from_As_to_its_1_nearest_O_Å": [2.15, 2.168, 2.194, 2.233, 2.294]}, "charge_0": {"change_in_formation_energy_meV": [256, 123, 0, -112, -209], "mean_distance_from_As_to_its_2_nearest_Si_Å": [2.253, 2.26, 2.267, 2.273, 2.279]}, "charge_-1": {"change_in_formation_energy_meV": [310, 152, 0, -150, -313], "mean_distance_from_As_to_its_2_nearest_Si_Å": [2.185, 2.189, 2.194, 2.199, 2.204]}, "(+1/0)_above_the_valence_band_eV": [2.658, 2.587, 2.515, 2.434, 2.329], "(0/-1)_above_the_valence_band_eV": [5.169, 5.144, 5.115, 5.076, 5.011]}, "uniaxial_stress_along_[1 0 0]_unless_another_is_named": {"strain_%": [-1.0, 0.0, 1.0], "stress_GPa": [-0.8, 0.0, 0.8], "volume_change_per_unit_strain": 0.89, "band_gap_eV": [7.733, 7.702, 7.657], "rise_of_the_valence_top_beyond_its_mean_slope_meV": [0, 0, 13], "charge_+1": {"direction": ["[0 1 0]", null, "[1 0 0]"], "change_in_formation_energy_meV": [-18, 0, -76], "the_same_at_the_conduction_band_meV": [13, 0, -121], "mean_distance_from_As_to_its_1_nearest_O_Å": [2.173, 2.194, 2.197]}, "charge_0": {"direction": ["[1 1 0]", null, "[1 0 0]"], "change_in_formation_energy_meV": [36, 0, -98], "mean_distance_from_As_to_its_2_nearest_Si_Å": [2.264, 2.267, 2.272]}, "charge_-1": {"direction": ["[0 1 0]", null, "[1 0 0]"], "change_in_formation_energy_meV": [58, 0, -114], "mean_distance_from_As_to_its_2_nearest_Si_Å": [2.192, 2.194, 2.198]}, "(+1/0)_above_the_valence_band_eV": [2.568, 2.515, 2.493], "(0/-1)_above_the_valence_band_eV": [5.137, 5.115, 5.098]}}, "run_times": ["HSE06 relaxation and search for lower states of the perfect supercell, in the DFT code (144 atoms): 24 s on one H200.", "HSE06 relaxation and search for lower states, in the DFT code, 3 runs (144 atoms): 21 to 33 s each on one H200.", "HSE06 relaxations and searches for lower states under strain of the perfect supercell, in the DFT code, 2 runs (144 atoms): 36 to 37 s each on one H100.", "HSE06 relaxations and searches for lower states under strain of the perfect supercell, in the DFT code, 3 runs (144 atoms): 38 to 68 s each on one H200.", "HSE06 relaxations and searches for lower states under strain, in the DFT code, 3 runs (144 atoms): 119 to 174 s each on one H200.", "DD-r²SCAN relaxation and search for lower states of the perfect supercell, in the DFT code (144 atoms): 47 s on one H200.", "DD-r²SCAN relaxation and search for lower states, in the DFT code, 3 runs (144 atoms): 34 to 55 s each on one H200.", "r²SCAN relaxation and search for lower states of the perfect supercell, in the DFT code (144 atoms): 97 s on 8 vCPUs (AMD EPYC).", "r²SCAN relaxation and search for lower states, in the DFT code, 3 runs (144 atoms): 290 to 333 s each on 8 vCPUs (Intel Xeon)."]}